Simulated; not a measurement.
{"formula": "La4Ge2As", "space_group": "I-42d", "property": "Bader charges", "method": {"name": "r²SCAN, with Bader's analysis of the density", "program": "our DFT code", "known_error": "In our tests on over 100 crystals, our DFT code's and VASP's mean charges of an element differed by 0.01 e in the median, and by about 0.3 e at most, in perchlorates, where our DFT code's match a calculation with all the electrons."}, "notes": ["A Bader charge is not an oxidation state: in a salt it's usually smaller, and in an alloy it also counts how the atoms share the space.", "Our own script averages the atoms' charges, and gives any maximum of the density on a bond between two like atoms of a non-metal or metalloid to those atoms.", "Electrons between the atoms, as in an electride, count as an atom's unless the density has a maximum there."], "caution": "The crystal's structure or ground state is in some doubt; see the notes after the results.", "structure": {"cell": {"a": 9.344, "c": 9.33}, "sites": [["La", "16e", 0.0676, 0.1846, 0.3095], ["Ge", "8d", 0.3742, 0.25, 0.125], ["As", "4a", 0, 0, 0]], "relaxed_in": "r²SCAN", "starting_structure": "a guess, made by putting other elements into another crystal's structure, and relaxing or resizing it with learned potentials"}, "values": {"mean_charges_e": {"La": 1.38, "Ge": -1.88, "As": -1.77}, "mean_basin_volumes_Å3": {"La": 24.8, "Ge": 35.1, "As": 34.2}}, "ground_state": {"method": "r²SCAN", "program": "our DFT code", "energy_above_hull_meV_per_atom": 14, "magnetic_order": "ferromagnetic", "kind_of_order_is_decided_in_this_method": false}, "notes_on_the_results": {"notes": ["The remaining notes are on the crystal's structure and ground state.", "The magnetic order is undecided, since the lowest states are too close to rank with confidence. DFT often gives a metal weak moments that the real one lacks, so this one's may not be real."]}, "run_times": {"this_property": ["Our DFT code, r²SCAN single point with Bader charges (14 atoms, 6×6×6 k-mesh, spin-polarised): 54 s on 16 vCPUs (AMD EPYC)."]}}